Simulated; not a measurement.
{"formula": "LaMgB3O7", "space_group": "Cmme", "property": "elastic stiffness", "method": {"name": "r²SCAN, from the stresses under strains of about 1% with the atoms relaxed, at 0 K", "program": "dft", "known_error": "In our tests of r²SCAN on semiconductors and insulators without moments, the bulk modulus was typically 6% from the measured one (167 crystals), and the shear modulus 4%, mostly too high (57)."}, "notes": ["The constants are the independent ones, in Voigt's notation, with x along a and y in the plane of a and b.", "The first three moduli are a polycrystal's, as Hill's means of Reuss's and Voigt's bounds, and they give the sound speeds and the Debye temperature. The hydrostatic bulk modulus is a single crystal's, in the limit of zero pressure. The minimum conductivity is Cahill's estimate of what vibrations alone would carry in the same solid fully disordered, at high temperature, and isn't the crystal's.", "An elastically stable crystal can still have unstable vibrations.", "The remaining notes are on the crystal's structure and ground state.", "The gap in r²SCAN is typically 20 to 30% too narrow, by our tests."], "values": {"bulk_modulus_GPa": 198, "shear_modulus_GPa": 124, "young_modulus_GPa": 308, "poisson_ratio": 0.24, "elastically_stable": true, "elastic_constants_GPa": {"C11": 376, "C12": 132, "C13": 86.5, "C22": 446, "C23": 86.1, "C33": 363, "C44": 114, "C55": 97.2, "C66": 126}, "density_g_per_cm3": 4.66, "hydrostatic_bulk_modulus_GPa": 196, "bulk_modulus_bounds_GPa": [196, 199], "shear_modulus_bounds_GPa": [123, 126], "universal_anisotropy_index": 0.16, "bulk_over_shear_modulus": 1.59, "young_moduli_along_x_y_z_GPa": [326, 391, 335], "linear_compressibilities_along_x_y_z_per_TPa": [1.72, 1.34, 2.03], "longitudinal_sound_speed_km_per_s": 8.84, "transverse_sound_speed_km_per_s": 5.17, "mean_sound_speed_km_per_s": 5.73, "debye_temperature_K": 816, "minimum_lattice_thermal_conductivity_W_per_m_K": 2.4}, "structure": {"cell": {"a": 8.055, "b": 11.858, "c": 4.594}, "sites": [["La", "4e", 0.25, 0.25, 0], ["Mg", "4c", 0, 0, 0], ["B", "4b", 0.25, 0, 0.5], ["B", "8m", 0, 0.135, 0.4589], ["O", "4g", 0, 0.25, 0.3239], ["O", "8m", 0, 0.1385, 0.7629], ["O", "16o", 0.1476, 0.0755, 0.3158]], "relaxed_in": "r²SCAN", "starting_structure": "a guess, made by putting other elements into another crystal's structure, and relaxing or resizing it with learned potentials"}, "ground_state": {"method": "r²SCAN", "program": "dft", "energy_above_hull_meV_per_atom": 1, "magnetic_order": "none"}, "run_times": {"this_property": ["r²SCAN relaxation in a fixed cell for the elastic constants, 7 runs (24 atoms, 80 k-points): from 8 s (1 step) to 19 s (5 steps) on 16 vCPUs (AMD EPYC), summing to 1.7 min."]}}